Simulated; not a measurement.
{"formula": "Cs2Al2Si3S10", "space_group": "Fdd2", "property": "Bader charges", "method": {"name": "r²SCAN+rVV10, with Bader's analysis of the density", "program": "our DFT code", "known_error": "In our tests on over 100 crystals, our DFT code's and VASP's mean charges of an element differed by 0.01 e in the median, and by about 0.3 e at most, in perchlorates, where our DFT code's match a calculation with all the electrons."}, "notes": ["Sites are numbered by element in the order of the structure's list, and are given only where an element's atoms differ by 0.05 e or more.", "A Bader charge is not an oxidation state: in a salt it's usually smaller, and in an alloy it also counts how the atoms share the space.", "Our own script averages the atoms' charges, and gives any maximum of the density on a bond between two like atoms of a non-metal or metalloid to those atoms.", "The remaining notes are on the crystal's structure and ground state.", "The gap in r²SCAN+rVV10 is typically 20 to 30% too narrow, by our tests."], "structure": {"cell": {"a": 20.858, "b": 22.84, "c": 7.587}, "sites": [["Cs", "16b", 0.0517, 0.1883, 0], ["Al", "16b", 0.0432, 0.0862, 0.4917], ["Si", "8a", 0, 0, 0.8804], ["Si", "16b", 0.1009, 0.463, 0.756], ["S", "16b", 0.0503, 0.4332, 0.5244], ["S", "16b", 0.0515, 0.186, 0.4852], ["S", "16b", 0.0642, 0.4181, 0.9758], ["S", "16b", 0.073, 0.0499, 0.7557], ["S", "16b", 0.106, 0.0554, 0.2697]], "relaxed_in": "r²SCAN+rVV10", "starting_structure": "a guess, made by putting other elements into another crystal's structure, and relaxing or resizing it with learned potentials"}, "values": {"mean_charges_e": {"Cs": 0.85, "Al": 2.34, "Si": 2.7, "S": -1.45}, "charges_of_unlike_sites_e": {"S1": -1.4, "S2": -1.47, "S3": -1.47, "S4": -1.45, "S5": -1.46}, "mean_basin_volumes_Å3": {"Cs": 38.6, "Al": 5.3, "Si": 5.8, "S": 33.6}}, "ground_state": {"method": "r²SCAN+rVV10", "program": "our DFT code", "energy_above_hull_meV_per_atom": 18, "magnetic_order": "none"}, "notes_on_the_results": {"notes": ["The basins leave out 2% of the cell, where the density is under 0.001 electrons per bohr³."]}, "run_times": {"this_property": ["Our DFT code, r²SCAN+rVV10 single point with Bader charges (34 atoms, 45 k-points): 61 s on 16 vCPUs (Intel Xeon)."]}}